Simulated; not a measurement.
{"subject": "Diffusion of S in place of Al, with one Al vacancy, along the Σ5 (310)[001] symmetric tilt boundary of IrAl (CsCl type)", "series": ["Vacancies, alone or with a guest, diffusing along the Σ5 (310)[001] symmetric tilt boundary of IrAl (CsCl type), in which the moving element changes", "Diffusion of S in place of Al, with one Al vacancy, along grain boundaries of IrAl (CsCl type), in which the boundary changes"], "method": "Plane-wave PAW r²SCAN, at a cutoff of 570 eV, with no spin–orbit coupling, zero-point energy, tunnelling or entropy. The periodic cell has 156 sites and one defect, 9.0 Å from its images. Its size is fixed, as are the atoms at its second boundary, 12.8 Å away. The perfect crystal's cell has 128 sites, and meshes that are about as dense. The perfect crystal's lowest form was also relaxed in r²SCAN in a cell of 432 sites. That changes its lowest energy by -0.10 eV in r²SCAN, and the segregation energies count from there. PBEsol and RPBE take r²SCAN's change. The perfect crystal's barriers are still the smaller cell's. A learned potential proposed the defect's forms and the hops between them, some of several atoms at once, within about 4.5 Å of the boundary. An optimiser of ours then relaxed on r²SCAN's forces the forms that might be lowest, and the forms and saddles of the lowest routes, aiming at 0.03 eV/Å, on 4 k-points and with a Gaussian smearing of 0.25 eV. Those runs had no spin. It passed by those of the host's hops that the potential, corrected by the case's DFT results, put about 0.3 eV or more under their route's top. Hops in which atoms pass from site to site in a ring round the cell, or that take an antisite about half its width from the rest of the defect, were left out. Each relaxed hop was traced from end to end, in steps that move no atom by more than about 1 Å, so a short one may have no points but its ends and its top. No frequencies were calculated. Each energy is a single point on 26 k-points, with a search for lower electronic states, extrapolated from a smearing of 0.15 eV. There the program solves a few k-points and interpolates to the rest, and the search's trials take a coarser mesh. The other methods are such single points on r²SCAN's deciding structures, on 26 k-points, scaled to their own volume of IrAl: PBEsol (330 eV, lengths × 0.9984) and RPBE (330 eV, lengths × 1.0128). Lengths, charges and moments are r²SCAN's. A route is a chain of hops that carries S on without end, at least partly along the named direction, and its migration barrier is its highest point over that defect's lowest form. A guest and its vacancy or extra atom travel together, within about half the cell's width, so routes on which they part are left out. Of the host's atoms only Al was sent from site to site, so forms and routes with antisites weren't sought, though any that turned up count. They could raise or lower the barrier. Each migration barrier counts from the lowest state in its own cell, so where the boundary binds the mover it can have a higher one than the crystal and still carry more.", "known_errors": "In random cases without a gap, a second search, twice as hard and on another potential, changed the easiest direction's value by 0.03 eV on average (2% of the mean value), and by over 0.1 eV in 4 of 32, and the other direction's by 0.02 eV on average (1% of the mean value), and by over 0.1 eV in 3 of 32. In tests, mostly of metals' grain boundaries, a new search in a cell of about twice the area changed the easiest direction's value by 0.15 eV on average (8% of the mean value), and by over 0.1 eV in 7 of 12, and the other direction's by 0.13 eV on average (6% of the mean value), and by over 0.1 eV in 3 of 11. One ordered boundary or interface at 0 K isn't a real one, which is more disordered and has many routes. Perfect IrAl is barely stable against vacancies, and in r²SCAN slightly unstable. ", "lab_check": "Too few measurements could be compared to pass or fail our migration barriers in conducting compounds. The mean error of r²SCAN was 1.56 eV for 3 loosely measured activation energies of guests in films of TiN (205% of their size, with all of ours too high). Such measurements disagree widely, and a film may have open gaps between its grains.", "clean_boundary": {"method": "r²SCAN", "crystal": "CsCl type", "sigma": 5, "disorientation_deg": 36.87, "energy_J_m2": 1.369, "excess_volume_A": 0.5, "work_of_separation_J_m2": 3.67, "roomiest_hole_radius_A": 2.25, "roomiest_hole_radius_in_the_bulk_A": 1.67, "repeat_in_coincidence_cells": 1, "found_by": "A search of 1,011 trials on interatomic potentials, ranked by the learned PET-MAD, varied the grains' slide, the boundary's number of atoms and its repeat, at the crystal's composition. r²SCAN relaxed the lowest candidates, and this is the lowest of those that ended soundly, or the simplest that ties with it."}, "doubts": ["Some of these results are doubtful; see the notes after them."], "in_the_perfect_crystal": [{"defect": "S in place of Al, with one Al vacancy", "searched": {"PET-MAD": {"starts": 20, "forms": 4, "paths": 5}, "r²SCAN": {"forms": 2, "paths": 2}}, "forms": [{"form": "A", "S": {"neighbours_A": {"Ir": [2.3, 2.3, 2.3, 2.3]}, "next_atom_beyond_those_A": 3.06, "Voronoi_volume_A3": 14.8, "from_the_nearest_Al_site_A": 0.66, "Bader_charge_e": -0.29}, "emptiest_Al_site_before_it_was_emptied": {"neighbours_A": {"Ir": [2.59, 2.59, 2.59, 2.59, 2.59, 2.59, 2.59, 2.59], "Al": [2.99, 2.99, 2.99, 2.99, 2.99, 2.99]}, "next_atom_beyond_those_A": 4.23, "Voronoi_volume_A3": 13.4}, "nearest_atom_to_that_site_now_A": 2.33, "S_to_that_A": 2.33, "over_the_lowest_form_eV": {"r²SCAN": 0.0}}, {"form": "B", "S": {"neighbours_A": {"Ir": [2.33, 2.33, 2.4, 2.4, 2.88, 2.88], "Al": [2.64]}, "next_atom_beyond_those_A": 2.96, "Voronoi_volume_A3": 13.5, "from_the_nearest_Al_site_A": 0.46, "Bader_charge_e": -0.36}, "emptiest_Al_site_before_it_was_emptied": {"neighbours_A": {"Ir": [2.59, 2.59, 2.59, 2.59, 2.59, 2.59, 2.59, 2.59], "Al": [2.99, 2.99, 2.99, 2.99, 2.99, 2.99]}, "next_atom_beyond_those_A": 4.23, "Voronoi_volume_A3": 13.4}, "nearest_atom_to_that_site_now_A": 2.6, "S_to_that_A": 3.88, "over_the_lowest_form_eV": {"r²SCAN": 0.79}}], "main_hops": [{"hop": 1, "between_forms": ["A", "A"], "atoms_that_move_A": [["S", 1.67]], "S_at_the_top": {"neighbours_A": {"Ir": [2.22, 2.22, 2.33, 2.33]}, "next_atom_beyond_those_A": 3.06, "Voronoi_volume_A3": 16.9, "Bader_charge_e": -0.49}, "top_over_its_two_ends_eV": {"r²SCAN": [0.52, 0.52]}, "top_over_the_lowest_form_eV": {"r²SCAN": 0.52}}, {"hop": 2, "between_forms": ["A", "B"], "atoms_that_move_A": [["Al", 2.89]], "Al_at_the_top": {"neighbours_A": {"Ir": [2.34, 2.34, 2.36, 2.36], "S": [2.43]}, "next_atom_beyond_those_A": 3.27, "Voronoi_volume_A3": 16.8, "Bader_charge_e": 2.23}, "top_over_its_two_ends_eV": {"r²SCAN": [2.1, 1.31]}, "top_over_the_lowest_form_eV": {"r²SCAN": 2.1}}], "lowest_route_in_any_direction": {"hops_in_a_repeat": 5, "repeat_A": 2.99, "highest_hop": 2, "migration_barrier_eV": {"r²SCAN": 2.1, "PBEsol": 2.14, "RPBE": 1.9}}}], "at_the_boundary": [{"defect": "S in place of Al, with one Al vacancy", "searched": {"PET-MAD": {"starts": 91, "forms": 122, "paths": 387}, "r²SCAN": {"forms": 21, "paths": 17, "further_tops_looked_at": 18}}, "forms": [{"form": "A", "S": {"height_A": 0.81, "neighbours_A": {"Ir": [2.31, 2.41, 2.55], "Al": [2.35, 2.35]}, "next_atom_beyond_those_A": 3.26, "Voronoi_volume_A3": 16.6, "from_the_nearest_Al_site_A": 1.58, "Bader_charge_e": -1.02}, "emptiest_Al_site_before_it_was_emptied": {"height_A": 1.3, "neighbours_A": {"Ir": [2.52, 2.52, 2.55, 2.55, 2.64, 2.64], "Al": [2.6, 2.88, 2.92, 2.99, 2.99, 3.11]}, "next_atom_beyond_those_A": 3.96, "Voronoi_volume_A3": 14.5}, "nearest_atom_to_that_site_now_A": 1.58, "S_to_that_A": 1.58, "over_the_lowest_form_eV": {"r²SCAN": 0.0}}, {"form": "B", "S": {"height_A": 0.03, "neighbours_A": {"Al": [2.33, 2.38, 2.44, 2.7, 2.9], "Ir": [2.35, 2.37, 3.0]}, "next_atom_beyond_those_A": 3.45, "Voronoi_volume_A3": 14.4, "from_the_nearest_Al_site_A": 1.95, "Bader_charge_e": -1.32}, "emptiest_Al_site_before_it_was_emptied": {"height_A": 1.3, "neighbours_A": {"Ir": [2.52, 2.52, 2.55, 2.55, 2.64, 2.64], "Al": [2.6, 2.88, 2.92, 2.99, 2.99, 3.11]}, "next_atom_beyond_those_A": 3.96, "Voronoi_volume_A3": 14.5}, "nearest_atom_to_that_site_now_A": 2.2, "S_to_that_A": 4.51, "host_atoms_well_off_their_sites": 1, "over_the_lowest_form_eV": {"r²SCAN": 0.97}}, {"form": "C", "S": {"height_A": 0.0, "neighbours_A": {"Ir": [2.45, 2.45, 2.65], "Al": [2.46, 2.46, 2.68]}, "next_atom_beyond_those_A": 3.11, "Voronoi_volume_A3": 18.6, "from_the_nearest_Al_site_A": 1.77}, "emptiest_Al_site_before_it_was_emptied": {"height_A": 1.3, "neighbours_A": {"Ir": [2.52, 2.52, 2.55, 2.55, 2.64, 2.64], "Al": [2.6, 2.88, 2.92, 2.99, 2.99, 3.11]}, "next_atom_beyond_those_A": 3.96, "Voronoi_volume_A3": 14.5}, "nearest_atom_to_that_site_now_A": 1.77, "S_to_that_A": 1.77, "over_the_lowest_form_eV": {"r²SCAN": 1.3}}, {"form": "D", "S": {"height_A": 0.14, "neighbours_A": {"Al": [2.3, 2.38], "Ir": [2.45, 2.52, 2.67, 2.76]}, "next_atom_beyond_those_A": 3.14, "Voronoi_volume_A3": 16.4, "from_the_nearest_Al_site_A": 0.97, "Bader_charge_e": -0.94}, "emptiest_Al_site_before_it_was_emptied": {"height_A": 3.09, "neighbours_A": {"Ir": [2.49, 2.49, 2.6, 2.6, 2.61, 2.61, 2.63, 2.63]}, "next_atom_beyond_those_A": 2.96, "Voronoi_volume_A3": 13.4}, "nearest_atom_to_that_site_now_A": 2.39, "S_to_that_A": 4.66, "over_the_lowest_form_eV": {"r²SCAN": 2.69}}, {"form": "E", "S": {"height_A": 0.9, "neighbours_A": {"Ir": [2.25, 2.27, 2.46, 2.61], "Al": [2.57, 2.8]}, "next_atom_beyond_those_A": 2.87, "Voronoi_volume_A3": 16.1, "from_the_nearest_Al_site_A": 1.94, "Bader_charge_e": -0.53}, "emptiest_Al_site_before_it_was_emptied": {"height_A": 1.96, "neighbours_A": {"Ir": [2.53, 2.53, 2.66, 2.66, 2.7, 2.7, 2.72, 2.72], "Al": [2.92, 2.99, 2.99, 3.02, 3.18]}, "next_atom_beyond_those_A": 3.91, "Voronoi_volume_A3": 14.6}, "nearest_atom_to_that_site_now_A": 1.03, "S_to_that_A": 3.29, "host_atoms_well_off_their_sites": 1, "over_the_lowest_form_eV": {"r²SCAN": 2.93}}, {"form": "F", "S": {"height_A": 1.18, "neighbours_A": {"Ir": [2.26, 2.35, 2.39, 2.54], "Al": [2.54, 2.67, 2.79, 2.93]}, "next_atom_beyond_those_A": 3.34, "Voronoi_volume_A3": 14.9, "from_the_nearest_Al_site_A": 2.22, "Bader_charge_e": -0.61}, "antisites": ["S on Ir, 2.5 Å from the empty site"], "atoms_between_sites": ["Ir"], "element_of_the_empty_site": "Al", "emptiest_Al_site_before_it_was_emptied": {"height_A": 1.96, "neighbours_A": {"Ir": [2.53, 2.53, 2.66, 2.66, 2.7, 2.7, 2.72, 2.72], "Al": [2.92, 2.99, 2.99, 3.02, 3.18]}, "next_atom_beyond_those_A": 3.91, "Voronoi_volume_A3": 14.6}, "nearest_atom_to_that_site_now_A": 0.81, "S_to_that_A": 3.06, "host_atoms_well_off_their_sites": 1, "over_the_lowest_form_eV": {"r²SCAN": 3.02}}, {"form": "G", "S": {"height_A": 0.05, "neighbours_A": {"Ir": [2.36, 2.4, 2.43, 2.44], "Al": [2.38]}, "next_atom_beyond_those_A": 3.27, "Voronoi_volume_A3": 16.3, "from_the_nearest_Al_site_A": 0.94, "Bader_charge_e": -0.71}, "emptiest_Al_site_before_it_was_emptied": {"height_A": 1.96, "neighbours_A": {"Ir": [2.53, 2.53, 2.66, 2.66, 2.7, 2.7, 2.72, 2.72], "Al": [2.92, 2.99, 2.99, 3.02, 3.18]}, "next_atom_beyond_those_A": 3.91, "Voronoi_volume_A3": 14.6}, "nearest_atom_to_that_site_now_A": 2.46, "S_to_that_A": 4.69, "over_the_lowest_form_eV": {"r²SCAN": 3.07}}], "main_hops": [{"hop": 1, "between_forms": ["B", "A"], "atoms_that_move_A": [["S", 2.96], ["Al", 2.04], ["Al", 1.07]], "S_at_the_top": {"height_A": 1.16, "neighbours_A": {"Ir": [2.3, 2.42], "Al": [2.35]}, "next_atom_beyond_those_A": 2.68, "Voronoi_volume_A3": 15.0, "Bader_charge_e": -0.73}, "top_over_its_two_ends_eV": {"r²SCAN": [0.85, 1.82]}, "top_over_the_lowest_form_eV": {"r²SCAN": 1.82}}, {"hop": 2, "between_forms": ["B", "C"], "atoms_that_move_A": [["Al", 2.12]], "Al_at_the_top": {"height_A": 0.99, "neighbours_A": {"Ir": [2.36, 2.43, 2.46], "Al": [2.52]}, "next_atom_beyond_those_A": 3.08, "Voronoi_volume_A3": 17.8, "Bader_charge_e": 1.95}, "top_over_its_two_ends_eV": {"r²SCAN": [0.92, 0.59]}, "top_over_the_lowest_form_eV": {"r²SCAN": 1.89}}, {"hop": 3, "between_forms": ["D", "G"], "atoms_that_move_A": [["Al", 2.95], ["S", 1.4]], "S_at_the_top": {"height_A": 0.0, "neighbours_A": {"Al": [2.34, 2.35], "Ir": [2.44, 2.5, 2.73, 2.74]}, "next_atom_beyond_those_A": 3.06, "Voronoi_volume_A3": 16.1, "Bader_charge_e": -0.95}, "top_over_its_two_ends_eV": {"r²SCAN": [2.14, 1.76]}, "top_over_the_lowest_form_eV": {"r²SCAN": 4.83}}, {"hop": 4, "between_forms": ["E", "F"], "atoms_that_move_A": [["Al", 3.52]], "Al_at_the_top": {"height_A": 1.58, "neighbours_A": {"Ir": [2.34, 2.37, 2.62], "S": [2.39]}, "next_atom_beyond_those_A": 2.95, "Voronoi_volume_A3": 18.9, "Bader_charge_e": 2.12}, "top_over_its_two_ends_eV": {"r²SCAN": [2.03, 1.94]}, "top_over_the_lowest_form_eV": {"r²SCAN": 4.96}}], "lowest_route_along_[001]": {"hops_in_a_repeat": 5, "repeat_A": {"[001]": 2.99, "[1-30]": 0.0}, "highest_hop": 2, "migration_barrier_eV": {"r²SCAN": 1.89, "PBEsol": 1.85, "RPBE": 1.64}}, "lowest_route_along_[1-30]": {"hops_in_a_repeat": 22, "repeat_A": {"[001]": 0.0, "[1-30]": 9.47}, "highest_hop": 4, "migration_barrier_eV": {"r²SCAN": 4.96, "PBEsol": 4.69, "RPBE": 4.32}}}], "result": {"in the perfect crystal": {"migration_barrier_eV": {"r²SCAN": 2.1, "PBEsol": 2.14, "RPBE": 1.9}}, "along [001]": {"migration_barrier_eV": {"r²SCAN": 1.89, "PBEsol": 1.85, "RPBE": 1.64}}, "along [1-30]": {"migration_barrier_eV": {"r²SCAN": 4.96, "PBEsol": 4.69, "RPBE": 4.32}}, "segregation_energy_eV_negative_if_bound": {"r²SCAN": -2.22, "PBEsol": -2.01, "RPBE": -1.88}, "easiest_direction_less_the_perfect_crystal_eV": {"r²SCAN": -0.21, "PBEsol": -0.28, "RPBE": -0.25}, "with_the_segregation_energy_counted": {"about": "That difference plus the segregation energy is the change in the activation energy of the flux that this defect carries, while it's dilute and in equilibrium with the perfect crystal. A strongly bound one soon fills its sites, and then gains less. Another defect may carry more.", "easiest_direction_less_the_perfect_crystal_eV": {"r²SCAN": -2.43, "PBEsol": -2.3, "RPBE": -2.13}, "agreement": "The methods agree on the sign. In r²SCAN, PBEsol and RPBE that flux has a lower activation energy along the boundary. They span 0.30 eV, or 12% of the largest."}, "log10_rates": {"about": "The common logarithm of (kT/h) exp(−E/kT), per second, with that migration barrier as E. The prefactor is assumed, and entropies and correlation are left out, so it may be off by a few powers of ten. It's for a defect that is already there.", "at_100_C": {"easiest direction": {"r²SCAN": -12.6, "PBEsol": -12.1, "RPBE": -9.3, "spread": 3.3}, "perfect crystal": {"r²SCAN": -15.5, "PBEsol": -16.0, "RPBE": -12.8, "spread": 3.2}}, "at_400_C": {"easiest direction": {"r²SCAN": -1.0, "PBEsol": -0.7, "RPBE": 0.9, "spread": 1.9}, "perfect crystal": {"r²SCAN": -2.6, "PBEsol": -2.9, "RPBE": -1.1, "spread": 1.8}}}}, "structures": {"of": "S in place of Al, with one Al vacancy, at the boundary, relaxed in r²SCAN", "cell_A": [[8.9808, 0.0, 0.0], [0.0, 9.4666, 0.0], [0.0, 0.0, 25.6128]], "boundary_at_z_A": 12.81, "symbols": "Ir Ir Ir Ir Ir Ir Ir Ir Ir Al Al Al Al Al Al Al Al Al Al Al Al Al Al Al Ir Ir Ir Ir Ir Ir Ir Ir Ir Ir Ir Ir Ir Ir Ir Ir Ir Ir Ir Ir Ir Ir Ir Ir Ir Ir Ir Ir Ir Ir Ir Ir Ir Ir Ir Ir Ir Ir Ir Ir Ir Ir Ir Ir Ir Ir Ir Ir Ir Ir Ir Ir Ir Ir Ir Ir Ir Ir Ir Ir Ir Ir Ir Ir Ir Ir Ir Ir Ir Al Al Al Al Al Al Al Al Al Al Al Al Al Al Al Al Al Al Al Al Al Al Al Al Al Al Al Al Al Al Al Al Al Al Al Al Al Al Al Al Al Al Al Al Al Al Al Al Al Al Al Al Al Al Al Al Al Al Al Al Al S", "lowest_form_A": [[0.0, 9.08, 0.0], [0.0, 6.04, 1.29], [0.0, 6.04, 24.32], [2.99, 9.08, 0.0], [2.99, 6.04, 1.29], [2.99, 6.04, 24.32], [5.99, 9.08, 0.0], [5.99, 6.04, 1.29], [5.99, 6.04, 24.32], [1.5, 4.19, 0.0], [1.5, 1.36, 1.3], [1.5, 7.98, 1.96], [1.5, 7.98, 23.66], [1.5, 1.36, 24.31], [4.49, 4.19, 0.0], [4.49, 1.36, 1.3], [4.49, 7.98, 1.96], [4.49, 7.98, 23.66], [4.49, 1.36, 24.31], [7.48, 4.19, 0.0], [7.48, 1.36, 1.3], [7.48, 7.98, 1.96], [7.48, 7.98, 23.66], [7.48, 1.36, 24.31], [0.0, 3.26, 2.1], [0.0, 0.39, 3.09], [0.0, 7.08, 4.06], [0.0, 4.23, 5.01], [0.0, 1.38, 5.93], [0.0, 8.03, 6.92], [-0.0, 5.2, 7.82], [0.0, 2.36, 8.77], [0.02, 9.02, 9.77], [-0.01, 6.15, 10.74], [-0.0, 3.35, 11.52], [-0.03, 0.64, 12.89], [-0.0, 3.46, 14.1], [0.02, 6.29, 14.78], [0.02, 9.1, 15.84], [0.0, 2.43, 16.85], [0.0, 5.27, 17.76], [0.0, 8.09, 18.67], [0.0, 1.44, 19.68], [-0.0, 4.27, 20.6], [-0.0, 7.11, 21.55], [0.0, 0.4, 22.52], [0.0, 3.27, 23.51], [2.99, 3.26, 2.11], [2.99, 0.39, 3.09], [2.99, 7.08, 4.06], [2.99, 4.23, 5.01], [2.99, 1.38, 5.92], [3.0, 8.03, 6.92], [3.0, 5.19, 7.83], [3.0, 2.33, 8.77], [3.0, 8.95, 9.78], [3.0, 6.13, 10.66], [3.0, 3.35, 11.49], [3.0, 0.91, 12.94], [3.0, 3.46, 14.1], [3.0, 6.28, 14.82], [3.0, 9.08, 15.79], [3.0, 2.43, 16.85], [3.0, 5.27, 17.78], [2.99, 8.09, 18.67], [2.99, 1.44, 19.69], [2.99, 4.27, 20.61], [2.99, 7.11, 21.55], [2.99, 0.4, 22.52], [2.99, 3.27, 23.51], [5.98, 3.26, 2.1], [5.99, 0.39, 3.09], [5.99, 7.08, 4.06], [5.99, 4.23, 5.0], [5.99, 1.38, 5.93], [5.99, 8.03, 6.92], [5.99, 5.2, 7.82], [5.99, 2.36, 8.77], [5.97, 9.02, 9.77], [6.01, 6.15, 10.74], [5.99, 3.36, 11.52], [6.02, 0.64, 12.89], [5.99, 3.46, 14.1], [5.97, 6.29, 14.78], [5.97, 9.1, 15.84], [5.99, 2.43, 16.85], [5.99, 5.27, 17.76], [5.98, 8.09, 18.66], [5.99, 1.44, 19.68], [5.99, 4.27, 20.6], [5.99, 7.11, 21.55], [5.99, 0.4, 22.52], [5.99, 3.27, 23.51], [1.5, 5.18, 3.1], [1.49, 2.34, 4.02], [1.5, 8.94, 5.01], [1.5, 6.15, 5.94], [1.5, 3.28, 6.91], [1.51, 0.46, 7.89], [1.46, 7.09, 8.88], [1.48, 4.26, 9.75], [1.49, 1.39, 10.84], [1.51, 5.21, 12.76], [1.45, 8.22, 13.77], [1.48, 1.54, 14.84], [1.51, 4.38, 15.85], [1.51, 7.16, 16.71], [1.52, 0.53, 17.74], [1.5, 3.35, 18.71], [1.5, 6.19, 19.67], [1.5, 8.98, 20.6], [1.5, 2.37, 21.6], [1.5, 5.19, 22.51], [4.49, 5.18, 3.1], [4.49, 2.34, 4.02], [4.49, 8.94, 5.01], [4.49, 6.15, 5.94], [4.49, 3.28, 6.91], [4.48, 0.46, 7.89], [4.53, 7.09, 8.88], [4.51, 4.26, 9.75], [4.5, 1.39, 10.85], [4.48, 5.21, 12.76], [4.54, 8.22, 13.77], [4.51, 1.54, 14.84], [4.48, 4.38, 15.85], [4.48, 7.16, 16.71], [4.47, 0.53, 17.74], [4.49, 3.35, 18.71], [4.49, 6.19, 19.67], [4.49, 8.98, 20.6], [4.49, 2.37, 21.6], [4.49, 5.19, 22.51], [7.48, 5.17, 3.1], [7.48, 2.34, 4.02], [7.48, 8.94, 5.01], [7.48, 6.15, 5.93], [7.48, 3.28, 6.91], [7.48, 0.46, 7.92], [7.49, 7.09, 8.86], [7.49, 4.31, 9.77], [7.48, 1.43, 10.82], [7.49, 8.13, 11.51], [7.49, 5.26, 12.77], [7.48, 8.23, 14.06], [7.48, 1.54, 14.82], [7.48, 4.38, 15.85], [7.48, 7.14, 16.72], [7.48, 0.54, 17.74], [7.48, 3.35, 18.7], [7.48, 6.2, 19.66], [7.48, 8.98, 20.59], [7.48, 2.37, 21.6], [7.48, 5.19, 22.51], [3.0, 8.01, 12.0]], "top_of_the_easiest_route_A": [[0.0, 9.08, 0.0], [0.0, 6.04, 1.29], [0.0, 6.04, 24.32], [2.99, 9.08, 0.0], [2.99, 6.04, 1.29], [2.99, 6.04, 24.32], [5.99, 9.08, 0.0], [5.99, 6.04, 1.29], [5.99, 6.04, 24.32], [1.5, 4.19, 0.0], [1.5, 1.36, 1.3], [1.5, 7.98, 1.96], [1.5, 7.98, 23.66], [1.5, 1.36, 24.31], [4.49, 4.19, 0.0], [4.49, 1.36, 1.3], [4.49, 7.98, 1.96], [4.49, 7.98, 23.66], [4.49, 1.36, 24.31], [7.48, 4.19, 0.0], [7.48, 1.36, 1.3], [7.48, 7.98, 1.96], [7.48, 7.98, 23.66], [7.48, 1.36, 24.31], [0.01, 3.27, 2.1], [0.01, 0.41, 3.09], [0.02, 7.11, 4.05], [0.02, 4.28, 5.02], [0.03, 1.44, 5.91], [0.04, 8.09, 6.91], [0.04, 5.28, 7.86], [0.04, 2.44, 8.76], [0.05, 9.1, 9.71], [0.09, 6.28, 10.78], [0.05, 3.43, 11.51], [0.06, 0.78, 12.7], [-0.02, 3.34, 14.11], [-0.01, 6.2, 14.86], [-0.05, 9.01, 15.89], [-0.04, 2.34, 16.85], [-0.04, 5.2, 17.76], [-0.03, 8.01, 18.72], [-0.03, 1.38, 19.7], [-0.02, 4.23, 20.59], [-0.02, 7.07, 21.57], [-0.01, 0.38, 22.53], [-0.01, 3.26, 23.5], [3.0, 3.27, 2.09], [3.0, 0.41, 3.09], [3.01, 7.11, 4.05], [3.01, 4.27, 5.0], [3.02, 1.44, 5.91], [3.02, 8.09, 6.91], [3.02, 5.28, 7.83], [3.03, 2.44, 8.75], [3.02, 9.1, 9.74], [3.1, 6.27, 10.79], [3.05, 3.42, 11.51], [3.08, 0.72, 12.71], [2.99, 3.3, 14.12], [2.95, 6.04, 14.96], [2.93, 9.01, 15.93], [2.96, 2.33, 16.86], [2.96, 5.19, 17.8], [2.96, 8.02, 18.72], [2.97, 1.38, 19.71], [2.97, 4.22, 20.61], [2.98, 7.08, 21.56], [2.98, 0.38, 22.53], [2.98, 3.26, 23.51], [6.0, 3.27, 2.1], [6.0, 0.41, 3.09], [6.0, 7.11, 4.06], [6.01, 4.27, 5.01], [6.01, 1.44, 5.92], [6.02, 8.1, 6.92], [6.02, 5.27, 7.84], [6.02, 2.43, 8.75], [6.03, 9.11, 9.7], [6.07, 6.27, 10.78], [6.02, 3.43, 11.5], [6.07, 0.56, 12.74], [5.96, 3.33, 14.09], [5.95, 6.16, 14.85], [5.92, 9.01, 15.87], [5.96, 2.34, 16.85], [5.96, 5.2, 17.79], [5.96, 8.02, 18.7], [5.97, 1.38, 19.69], [5.97, 4.22, 20.61], [5.97, 7.08, 21.56], [5.98, 0.38, 22.53], [5.98, 3.26, 23.52], [1.51, 5.2, 3.1], [1.51, 2.38, 4.0], [1.52, 8.98, 5.0], [1.52, 6.2, 5.94], [1.53, 3.36, 6.9], [1.54, 0.55, 7.84], [1.56, 7.18, 8.92], [1.56, 4.37, 9.77], [1.55, 1.47, 10.78], [1.58, 5.1, 12.85], [3.52, 8.01, 13.8], [1.49, 1.34, 14.76], [1.45, 4.22, 15.88], [1.46, 7.1, 16.74], [1.45, 0.47, 17.78], [1.47, 3.28, 18.7], [1.47, 6.14, 19.68], [1.48, 8.93, 20.62], [1.48, 2.34, 21.6], [1.49, 5.17, 22.52], [4.5, 5.2, 3.1], [4.51, 2.38, 4.01], [4.51, 8.98, 5.0], [4.52, 6.2, 5.94], [4.52, 3.35, 6.9], [4.49, 0.54, 7.85], [4.52, 7.15, 8.86], [4.52, 4.39, 9.76], [4.53, 1.52, 10.77], [4.57, 8.25, 11.51], [4.48, 5.24, 12.84], [4.49, 1.36, 14.77], [4.47, 4.23, 15.88], [4.46, 7.08, 16.74], [4.45, 0.46, 17.76], [4.46, 3.28, 18.7], [4.47, 6.14, 19.68], [4.47, 8.94, 20.61], [4.48, 2.34, 21.6], [4.48, 5.17, 22.52], [7.49, 5.2, 3.1], [7.5, 2.38, 4.01], [7.5, 8.98, 5.01], [7.51, 6.2, 5.94], [7.51, 3.36, 6.91], [7.54, 0.55, 7.84], [7.54, 7.15, 8.85], [7.54, 4.37, 9.77], [7.53, 1.53, 10.78], [7.5, 8.26, 11.5], [7.44, 5.12, 12.84], [7.32, 8.13, 14.09], [7.49, 1.41, 14.78], [7.45, 4.29, 15.84], [7.44, 7.08, 16.76], [7.45, 0.44, 17.73], [7.46, 3.28, 18.7], [7.46, 6.14, 19.68], [7.46, 8.94, 20.61], [7.47, 2.34, 21.6], [7.48, 5.17, 22.52], [0.37, 7.52, 12.85]]}, "notes_on_the_results": {"doubts": ["For S in place of Al, with one Al vacancy, at the boundary: its route along [1-30] passes a form with an atom on another element's site, and such routes weren't sought systematically."]}, "run_times": ["search for forms and paths on the learned potential PET-MAD (155 atoms): 2,780 s on 16 vCPUs (AMD EPYC).", "r²SCAN relaxations of forms, paths and saddles in the DFT code, 62 runs (127 to 155 atoms): 111 to 6,737 s each on 8 vCPUs (AMD EPYC, Intel Xeon).", "search for forms and paths on the learned potential PET-MAD, 12 runs (127 to 155 atoms): 3 to 2,360 s each on 8 vCPUs (AMD EPYC, Intel Xeon).", "r²SCAN single point, with a search for lower electronic states, in the DFT code, 18 runs (127 to 432 atoms): 38 to 109 s each on one H100.", "PBEsol stresses of the perfect crystal, for its lattice, in the DFT code (2 atoms): 8 s on 16 vCPUs (AMD EPYC).", "PBEsol single point, with a search for lower electronic states, in the DFT code, 5 runs (127 to 155 atoms): 17 to 34 s each on one H100.", "RPBE stresses of the perfect crystal, for its lattice, in the DFT code (2 atoms): 8 s on 16 vCPUs (AMD EPYC).", "RPBE single point, with a search for lower electronic states, in the DFT code, 5 runs (127 to 155 atoms): 18 to 24 s each on one H100.", "r²SCAN single point, with a search for lower electronic states, in the DFT code, 2 runs (128 to 156 atoms): 322 to 903 s each on 16 vCPUs (AMD EPYC).", "PBEsol single point, with a search for lower electronic states, in the DFT code (156 atoms): 20 s on one H200.", "RPBE single point, with a search for lower electronic states, in the DFT code (156 atoms): 16 s on one H200.", "PBEsol single point, with a search for lower electronic states, in the DFT code (128 atoms): 93 s on 16 vCPUs (AMD EPYC).", "RPBE single point, with a search for lower electronic states, in the DFT code (128 atoms): 83 s on 16 vCPUs (AMD EPYC).", "r²SCAN relaxation (127 atoms): 83 s on 8 vCPUs (AMD EPYC).", "r²SCAN relaxation (431 atoms): 26 s on one H100."]}